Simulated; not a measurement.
{"formula": "TlAtCl4", "space_group": "Fddd", "property": "Bader charges", "method": {"name": "r²SCAN+rVV10, with Bader's analysis of the density", "program": "our DFT code", "known_error": "In our tests on over 100 crystals, our DFT code's and VASP's mean charges of an element differed by 0.01 e in the median, and by about 0.3 e at most, in perchlorates, where our DFT code's match a calculation with all the electrons."}, "notes": ["A Bader charge is not an oxidation state: in a salt it's usually smaller, and in an alloy it also counts how the atoms share the space.", "Our own script averages the atoms' charges, and gives any maximum of the density on a bond between two like atoms of a non-metal or metalloid to those atoms.", "The values leave out spin–orbit coupling.", "The remaining notes are on the crystal's structure and ground state.", "Nearly all the compounds of At from which the hull is built are copies of like elements' compounds, so a missing competing phase is likelier than usual.", "Spin–orbit coupling, left out unless a result names it, is strong in At. In our r²SCAN tests it raised four astatides' formation energies by 0.2 eV per At atom, lowered KAtF₄'s by as much, and narrowed the astatides' gaps by up to 0.9 eV.", "Without spin–orbit coupling, the gap in r²SCAN+rVV10 of a halide of Tl or Pb is typically about 10% too narrow."], "structure": {"origin_choice": 2, "cell": {"a": 9.023, "b": 12.372, "c": 14.005}, "sites": [["Tl", "8a", 0.125, 0.125, 0.125], ["At", "8b", 0.125, 0.125, 0.625], ["Cl", "32h", 0.0769, 0.3598, 0.0057]], "relaxed_in": "r²SCAN+rVV10", "starting_structure": "a guess, made by putting other elements into another crystal's structure, with its cell estimated from like compounds, by learned potentials and a fit to DFT's volumes"}, "values": {"mean_charges_e": {"Tl": 0.79, "At": 1.38, "Cl": -0.54}, "mean_basin_volumes_Å3": {"Tl": 32.1, "At": 27.9, "Cl": 31.7}}, "ground_state": {"method": "r²SCAN+rVV10", "program": "our DFT code", "energy_above_hull_meV_per_atom": 0, "magnetic_order": "none"}, "notes_on_the_results": {"notes": ["The basins leave out 4% of the cell, where the density is under 0.001 electrons per bohr³."]}, "run_times": {"this_property": ["Our DFT code, r²SCAN+rVV10 single point with Bader charges (12 atoms, 105 k-points): 53 s on 4 vCPUs (Intel Xeon)."]}}